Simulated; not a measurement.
{"series": "Adsorption of the hydrogen halides on bare hexagonal La₂O₃(0001)", "what_changes": "the halogen", "about": "These values are gathered from the members' own records, and the series may have further members that aren't given here. A pair of members is compared in the methods that have both. The methods disagree on it if two put it in opposite orders, each by more than any stated margin, and it's otherwise too close to tell if one is within that margin. Signs are counted likewise. A percentage is null where the mean size is within the margin. Agreement between methods doesn't show that they're right.", "quantities": [{"quantity": "adsorption energy, in eV", "methods_and_checks": ["Plane-wave PAW DFT, with one adsorbate in a periodic slab's cell. A learned potential proposed the poses, r²SCAN+rVV10 relaxed the best, and the other functionals took its lowest structure, which they relaxed again on metals and left as it was elsewhere, so another form may be lower in them. Each value is for the lowest structure found in which the adsorbate stays whole, counted from the clean slab and the free adsorbate, and is negative for binding. A member that reacted in every start, or in effect in its lowest structure, is missing. Reactions weren't searched for and no barrier was calculated, so a member with no remark on a lower product may be only metastable too. Members can also differ in their cell, as each one's coverage shows, and unlike surfaces in their slab's thickness and in how fully they're ended."], "members": [{"member": "HCl", "note": "0.8 per nm²; Cl bonded to the surface's La at 3.22 Å; the search also met a lower product of a reaction, at -1.96 eV in r²SCAN+rVV10; its class is unchecked against measurements", "r²SCAN+rVV10": -0.27, "rev-vdW-DF2": -0.22, "RPBE-D3": -0.16, "HSE06-D3": -0.31, "ωB97M-V": -0.27}, {"member": "HBr", "note": "0.8 per nm²; Br bonded to the surface's La at 3.37 Å; the search also met a lower product of a reaction, at -2.11 eV in r²SCAN+rVV10; its class is unchecked against measurements", "r²SCAN+rVV10": -0.32, "rev-vdW-DF2": -0.27, "RPBE-D3": -0.22, "HSE06-D3": -0.39, "ωB97M-V": -0.3}], "agreement": {"margin": 0.05, "all methods": {"on_each_member's_sign": {"agree": 2, "disagree": 0}, "on_each_pair's_order": {"agree": 0, "disagree": 0, "too_close_to_tell": 1}}, "rev-vdW-DF2 against r²SCAN+rVV10": {"on_each_member's_sign": {"agree": 2, "disagree": 0}, "on_each_pair's_order": {"agree": 0, "disagree": 0, "too_close_to_tell": 1}, "mean_difference": 0.05, "mean_absolute_difference_as_percent_of_the_mean_size": 16.9, "mean_absolute_difference_in_changes_between_members_as_percent_of_their_mean_size": null}, "RPBE-D3 against r²SCAN+rVV10": {"on_each_member's_sign": {"agree": 2, "disagree": 0}, "on_each_pair's_order": {"agree": 0, "disagree": 0, "too_close_to_tell": 1}, "mean_difference": 0.105, "mean_absolute_difference_as_percent_of_the_mean_size": 35.6, "mean_absolute_difference_in_changes_between_members_as_percent_of_their_mean_size": null}, "HSE06-D3 against r²SCAN+rVV10": {"on_each_member's_sign": {"agree": 2, "disagree": 0}, "on_each_pair's_order": {"agree": 0, "disagree": 0, "too_close_to_tell": 1}, "mean_difference": -0.055, "mean_absolute_difference_as_percent_of_the_mean_size": 18.6, "mean_absolute_difference_in_changes_between_members_as_percent_of_their_mean_size": null}, "ωB97M-V against r²SCAN+rVV10": {"on_each_member's_sign": {"agree": 2, "disagree": 0}, "on_each_pair's_order": {"agree": 0, "disagree": 0, "too_close_to_tell": 1}, "mean_difference": 0.01, "mean_absolute_difference_as_percent_of_the_mean_size": 3.4, "mean_absolute_difference_in_changes_between_members_as_percent_of_their_mean_size": null}}}]}